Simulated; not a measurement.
{"series": "Adsorption of the compounds M(NMe2)4 on bare bixbyite Y₂O₃(111)", "what_changes": "the central atom M", "about": "These values are gathered from the members' own records, and the series may have further members that aren't given here. A pair of members is compared in the methods that have both. The methods disagree on it if two put it in opposite orders, each by more than any stated margin, and it's otherwise too close to tell if one is within that margin. Signs are counted likewise. A percentage is null where the mean size is within the margin. Agreement between methods doesn't show that they're right.", "quantities": [{"quantity": "adsorption energy, in eV", "methods_and_checks": ["Plane-wave PAW DFT, with one adsorbate in a periodic slab's cell. A learned potential proposed the poses, r²SCAN+rVV10 relaxed the best, and the other functionals took its lowest structure, which they relaxed again on metals and left as it was elsewhere, so another form may be lower in them. Each value is for the lowest structure found in which the adsorbate stays whole, counted from the clean slab and the free adsorbate, and is negative for binding. A member that reacted in every start, or in effect in its lowest structure, is missing. Reactions weren't searched for and no barrier was calculated, so a member with no remark on a lower product may be only metastable too. Members can also differ in their cell, as each one's coverage shows, and unlike surfaces in their slab's thickness and in how fully they're ended."], "members": [{"member": "Ti(NMe2)4", "note": "0.5 per nm²; Ti bonded to the surface's O at 1.90 Å; its class is unchecked against measurements", "r²SCAN+rVV10": -2.73, "rev-vdW-DF2": -2.23, "RPBE-D3": -2.32, "HSE06-D3": -2.99, "ωB97M-V": -2.88}, {"member": "Zr(NMe2)4", "note": "0.5 per nm²; Zr bonded to the surface's O at 2.05 Å; its class is unchecked against measurements", "r²SCAN+rVV10": -3.33, "rev-vdW-DF2": -2.81, "RPBE-D3": -2.85, "HSE06-D3": -3.62, "ωB97M-V": -3.55}, {"member": "Sn(NMe2)4", "note": "0.5 per nm²; N bonded to the surface's Y at 2.45 Å; its class is unchecked against measurements", "r²SCAN+rVV10": -2.87, "rev-vdW-DF2": -2.39, "RPBE-D3": -2.46, "HSE06-D3": -3.07, "ωB97M-V": -2.95}], "agreement": {"margin": 0.05, "all methods": {"on_each_member's_sign": {"agree": 3, "disagree": 0}, "on_each_pair's_order": {"agree": 3, "disagree": 0}}, "rev-vdW-DF2 against r²SCAN+rVV10": {"on_each_member's_sign": {"agree": 3, "disagree": 0}, "on_each_pair's_order": {"agree": 3, "disagree": 0}, "mean_difference": 0.5, "mean_absolute_difference_as_percent_of_the_mean_size": 16.8, "mean_absolute_difference_in_changes_between_members_as_percent_of_their_mean_size": 6.7}, "RPBE-D3 against r²SCAN+rVV10": {"on_each_member's_sign": {"agree": 3, "disagree": 0}, "on_each_pair's_order": {"agree": 3, "disagree": 0}, "mean_difference": 0.433, "mean_absolute_difference_as_percent_of_the_mean_size": 14.6, "mean_absolute_difference_in_changes_between_members_as_percent_of_their_mean_size": 11.7}, "HSE06-D3 against r²SCAN+rVV10": {"on_each_member's_sign": {"agree": 3, "disagree": 0}, "on_each_pair's_order": {"agree": 3, "disagree": 0}, "mean_difference": -0.25, "mean_absolute_difference_as_percent_of_the_mean_size": 8.4, "mean_absolute_difference_in_changes_between_members_as_percent_of_their_mean_size": 15.0}, "ωB97M-V against r²SCAN+rVV10": {"on_each_member's_sign": {"agree": 3, "disagree": 0}, "on_each_pair's_order": {"agree": 3, "disagree": 0}, "mean_difference": -0.15, "mean_absolute_difference_as_percent_of_the_mean_size": 5.0, "mean_absolute_difference_in_changes_between_members_as_percent_of_their_mean_size": 23.3}}}]}